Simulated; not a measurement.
{"formula": "YCu3S3", "space_group": "P-31m", "property": "band gap", "method": {"name": "HSE06, without phonons or spin–orbit coupling, but for the values that name the coupling", "program": "dft", "known_error": "In our tests on 80 compounds of Cu or Ag, HSE06 missed the measured gap by 0.35 eV on average, and was usually too narrow."}, "values": {"band_gap_eV": 2.25, "gap_type": "indirect", "valence_top_at": "Γ", "conduction_bottom_at": "L", "least_direct_gap_eV": 2.51, "least_direct_gap_at": "Γ", "band_gap_with_spin_orbit_eV": 2.24}, "measured": ["Measured on Cu3YS3 (trigonal, P-3): band gap 1.78 eV (conductivity)."], "structure": {"cell": {"a": 6.649, "c": 6.37}, "sites": [["Y", "2c", "1/3", "2/3", 0], ["Cu", "6k", 0.3399, 0, 0.3704], ["S", "6k", 0.3308, 0, 0.7475]], "relaxed_in": "r²SCAN", "starting_structure": "a guess, made by putting other elements into another crystal's structure, and relaxing or resizing it with learned potentials"}, "ground_state": {"method": "r²SCAN", "program": "dft", "energy_above_hull_meV_per_atom": 0, "band_gap_eV": 1.54, "magnetic_order": "none"}, "notes_on_the_results": {"notes": ["The gap with spin–orbit coupling is HSE06's, less the 0.01 eV that the coupling takes from the gap in r²SCAN on this structure."]}, "run_times": {"this_property": ["HSE06 single point with band energies (14 atoms, 4×4×4 k-mesh, bands at 2 k-points): 43 s on 16 vCPUs (AMD EPYC).", "r²SCAN+SOC single point with band energies (14 atoms, 4×4×4 k-mesh, with a search for the band edges over many further k-points): 13 s on 16 vCPUs (AMD EPYC).", "Together these used 15 vCPU-minutes.", "Of these, the runs added for a study of the band edges with spin–orbit coupling (methods run: r²SCAN+SOC) used 3.5 vCPU-minutes.", "A calculation may also rest on runs that weren't added for it."]}}